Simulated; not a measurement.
{"formula": "Cr2ZrS4", "space_group": "C2/m", "property": "magnetic ground state among collinear orders", "method": {"name": "r²SCAN", "program": "dft", "known_error": "On metals of V to Ni other than oxides and halides in our tests, it told rightly whether a magnet has a net moment or is an antiferromagnet in 82 of 96, made strong magnets' net moments 14% too large on average, and gave moments to 13 of 22 that have no magnetic order. Its competing phases and elements may have used any of our builds. Put on one zero, their energies agreed within 0.13 meV per atom in nine of ten, but about one magnetic run in fifty ended in another state."}, "notes": ["The moments are spins alone, and a site's is that within a sphere whose radius is about 0.4 of its atom's shortest bond.", "A label such as S1 counts that element's sites, in the structure's order.", "The polarisation is averaged over about 0.1 eV.", "Moments that are too large can reverse the polarisation's sign, as they do in iron.", "In our tests r²SCAN made most magnetic metals' net moments too large, a few by over half. A weak moment can be several times too large, and even a large one may not be real.", "Without a U, r²SCAN can turn an insulating sulfide or selenide with moments into a metal, as r²SCAN did GaV₄S₈ in our tests, though most such metals had no gap in HSE06 either."], "caution": "Some of these results are doubtful; see the notes after them.", "values": {"magnetic_order": "ferromagnetic", "kind_of_order_is_decided_in_this_method": true, "net_moment_μB_per_formula_unit": 7.2, "magnetisation_T": 0.64, "site_moments_μB": {"Cr": 3.05, "Zr": 0.27, "S1": -0.08, "S2": -0.05}, "spin_polarisation_at_fermi_level_percent": 52, "list_of_orders": [{"order": "parallel spins", "energy_meV_per_magnetic_atom": 0}, {"order": "spins opposed in all of the Cr–Cr pairs at 3.43 Å, none at 3.71 Å and all at 5.73 Å", "energy_meV_per_magnetic_atom": 36}, {"order": "spins opposed in none of the Cr–Cr pairs at 3.43 Å, all at 3.71 Å and all at 5.73 Å", "energy_meV_per_magnetic_atom": 38}, {"order": "spins opposed in all of the Cr–Cr pairs at 3.43 Å, all at 3.71 Å and none at 5.73 Å", "energy_meV_per_magnetic_atom": 49}]}, "structure": {"cell": {"a": 13.444, "b": 3.519, "c": 6.187, "beta": 117.25}, "sites": [["Cr", "4i", 0.2605, 0, 0.2734], ["Zr", "2a", 0, 0, 0], ["S", "4i", 0.1336, 0, 0.4577], ["S", "4i", 0.3624, 0, 0.0261]], "relaxed_in": "r²SCAN", "starting_structure": "a guess, made by putting other elements into another crystal's structure, and relaxing or resizing it with learned potentials"}, "ground_state": {"method": "r²SCAN", "program": "dft", "energy_above_hull_meV_per_atom": 47}, "notes_on_the_results": {"notes": ["By their coarse meshes of k-points, the list's energies can be several meV off.", "This is the lowest state found from 12 collinear starts. The list's distances and energies, per Cr, are from rougher runs with fewer k-points, on the structure relaxed from parallel spins. With the two compared states relaxed and with the full k-points, the best other state of short period (spins opposed in all of the pairs at 3.43 Å, all at 3.71 Å and none at 5.73 Å) lies 37 meV per Cr higher. An order that turns over less often, as with two layers up and two down, or unevenly, as with one spin in four, lies closer to parallel spins, at +22 meV per Cr with the full k-points, but isn't counted as the best other state. The list leaves out further states, from +56 up."]}}